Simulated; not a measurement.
{"material": "amorphous Si₇₉La₂₁ oxynitride with 18% N", "family": "silicate, aluminate and oxynitride glasses", "design": {"Al": 0, "Mg": 0, "Sr": 0, "La": 21, "Y": 0, "Sc": 0, "Ta": 0, "Ti": 0, "nitrogen": 18}, "nominal_atomic_percent": {"Si": 28.85, "La": 7.67, "O": 52.06, "N": 11.43}, "method": "One small cell of this glass, which a learned potential quenched from the melt. r²SCAN in the DFT code relaxed the atoms without spin, in a cell whose volume the potential had set, and HSE06 was run on the result. A gap lies between a cell's highest filled and lowest empty levels at Γ, so tail and defect states count. The formation energy is from the elements' crystals and O₂ and N₂ molecules, with no correction. The quench is many orders of magnitude faster than any real melt's, and the glass has no hydrogen or pores, so a deposited film may be denser or lighter. This composition may crystallise, unmix or lose nitrogen when it is really melted.", "check_against_measurements": "None of these values has been checked against measurements.", "atoms_in_the_cell": {"La": 6, "N": 10, "O": 42, "Si": 24}, "shows_crystalline_order": false, "formation_energy_ev_per_atom": -2.661, "r2scan_gap_ev": 3.96, "hse06_gap_ev": 5.014, "relaxation": {"converged": true, "steps": 7, "energy_change_ev": -0.12, "largest_force_left_ev_per_angstrom": 0.056}, "structure_from_the_learned_potential": {"cubic_cell_side_angstrom": 10.507, "positions_angstrom": {"La": [[7.683, 5.824, 4.495], [4.032, 8.496, 9.281], [4.923, 9.254, 5.608], [1.799, 0.271, 0.902], [2.619, 5.976, 5.327], [7.625, 8.64, 8.538]], "N": [[0.754, 1.402, 3.111], [0.334, 4.175, 2.67], [9.486, 2.408, 7.814], [4.126, 2.764, 10.296], [8.911, 3.149, 0.414], [7.888, 7.97, 2.066], [2.591, 3.691, 3.604], [6.394, 6.38, 8.4], [0.558, 7.045, 5.303], [1.465, 9.4, 9.178]], "O": [[9.495, 1.205, 5.25], [0.924, 0.734, 6.917], [2.554, 6.223, 2.741], [5.602, 9.129, 7.804], [0.446, 9.618, 4.409], [7.403, 1.612, 9.221], [6.362, 1.866, 0.989], [0.46, 1.587, 10.119], [4.091, 1.66, 2.326], [2.694, 1.286, 8.65], [5.006, 2.79, 4.658], [2.43, 4.513, 0.852], [5.067, 7.32, 2.151], [9.95, 8.094, 0.021], [2.801, 8.593, 1.469], [8.155, 4.315, 2.864], [4.184, 0.129, 0.221], [4.003, 6.576, 7.051], [6.889, 6.18, 0.572], [6.468, 9.562, 3.873], [0.244, 4.239, 9.453], [8.081, 10.5, 7.36], [6.633, 3.966, 9.764], [8.902, 10.399, 3.027], [9.506, 5.803, 1.109], [4.458, 2.706, 7.356], [6.134, 8.583, 0.004], [2.676, 4.101, 8.536], [4.578, 5.493, 10.258], [0.973, 5.479, 7.231], [10.484, 7.71, 2.65], [6.923, 2.307, 6.592], [3.501, 7.994, 4.156], [10.117, 7.603, 7.968], [3.061, 9.653, 7.094], [5.79, 4.709, 6.173], [4.729, 4.108, 2.13], [0.683, 3.032, 5.433], [6.182, 7.152, 5.738], [8.735, 8.218, 4.504], [1.549, 6.607, 9.457], [8.87, 5.843, 6.381]], "Si": [[1.959, 10.489, 7.91], [10.424, 1.901, 6.421], [4.023, 4.247, 0.625], [6.181, 5.503, 9.785], [4.78, 1.494, 0.786], [9.438, 7.373, 1.441], [1.404, 5.086, 8.769], [1.908, 4.761, 2.357], [0.579, 7.975, 9.286], [10.282, 6.507, 6.695], [10.04, 2.763, 9.562], [7.904, 9.154, 3.363], [3.496, 2.684, 8.691], [9.325, 4.283, 1.746], [6.412, 7.594, 1.235], [7.338, 2.674, 10.454], [0.98, 2.915, 3.771], [7.951, 1.553, 7.682], [4.147, 3.016, 3.258], [5.598, 6.219, 6.949], [10.152, 0.461, 3.938], [3.478, 7.645, 2.561], [10.393, 8.128, 4.244], [5.551, 3.077, 6.217]]}}, "structure_relaxed_by_dft": {"cubic_cell_side_angstrom": 10.507, "positions_angstrom": {"La": [[7.71, 5.818, 4.517], [4.051, 8.492, 9.282], [4.975, 9.287, 5.624], [1.764, 0.265, 0.927], [2.647, 6.009, 5.32], [7.632, 8.641, 8.54]], "N": [[0.744, 1.403, 3.115], [0.32, 4.165, 2.658], [9.468, 2.37, 7.817], [4.132, 2.763, 10.32], [8.892, 3.159, 0.382], [7.92, 7.974, 2.023], [2.569, 3.666, 3.599], [6.365, 6.369, 8.414], [0.536, 7.03, 5.284], [1.48, 9.401, 9.15]], "O": [[9.497, 1.161, 5.266], [0.95, 0.754, 6.906], [2.567, 6.207, 2.755], [5.608, 9.11, 7.821], [0.477, 9.606, 4.396], [7.378, 1.597, 9.21], [6.36, 1.851, 1.001], [0.47, 1.628, 10.138], [4.089, 1.646, 2.356], [2.703, 1.294, 8.655], [4.967, 2.795, 4.687], [2.42, 4.494, 0.866], [5.097, 7.303, 2.143], [9.989, 8.107, 0.015], [2.812, 8.576, 1.503], [8.146, 4.351, 2.832], [4.16, 0.134, 0.247], [4.001, 6.651, 7.048], [6.911, 6.166, 0.557], [6.465, 9.521, 3.826], [0.23, 4.242, 9.414], [8.016, 10.503, 7.309], [6.57, 3.936, 9.773], [8.923, 10.381, 3.016], [9.541, 5.801, 1.078], [4.442, 2.733, 7.38], [6.142, 8.583, 10.506], [2.68, 4.117, 8.567], [4.575, 5.507, 10.298], [0.987, 5.476, 7.222], [10.501, 7.715, 2.628], [6.889, 2.338, 6.602], [3.552, 7.96, 4.167], [10.131, 7.601, 7.956], [3.112, 9.707, 7.089], [5.729, 4.742, 6.167], [4.711, 4.106, 2.155], [0.643, 3.038, 5.429], [6.218, 7.183, 5.778], [8.743, 8.21, 4.48], [1.551, 6.603, 9.45], [8.886, 5.807, 6.421]], "Si": [[1.983, 10.505, 7.898], [10.414, 1.89, 6.417], [4.018, 4.251, 0.643], [6.173, 5.492, 9.792], [4.778, 1.483, 0.81], [9.465, 7.37, 1.417], [1.402, 5.094, 8.763], [1.895, 4.758, 2.369], [0.593, 7.978, 9.266], [10.289, 6.494, 6.691], [10.032, 2.765, 9.545], [7.908, 9.144, 3.338], [3.489, 2.689, 8.722], [9.306, 4.292, 1.722], [6.433, 7.579, 1.216], [7.316, 2.657, 10.445], [0.959, 2.913, 3.775], [7.923, 1.546, 7.666], [4.132, 3.013, 3.273], [5.584, 6.257, 6.96], [10.162, 0.446, 3.941], [3.514, 7.634, 2.57], [10.397, 8.124, 4.224], [5.521, 3.116, 6.24]]}}, "run_times": ["a learned potential's quench at 7 K/ps in LAMMPS, 4 melts to a run, 4 runs (397 to 400 atoms): 2,753 to 5,199 s each on 4 vCPUs (AMD EPYC, Intel Xeon).", "a learned potential's quench of 6 small cells in LAMMPS (82 atoms): 166 s on 4 vCPUs (Intel Xeon).", "r²SCAN relaxation, 6 runs (80 to 82 atoms): 24 to 63 s each on 16 vCPUs (AMD EPYC, Intel Xeon).", "r²SCAN single point, 6 runs (80 to 82 atoms): 7 to 21 s each on 16 vCPUs (AMD EPYC, Intel Xeon).", "HSE06 single point, 6 runs (80 to 82 atoms): 15 to 36 s each on 16 vCPUs (AMD EPYC, Intel Xeon)."]}